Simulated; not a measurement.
{"property": "how strain changes a point defect's energies", "host": "quartz-type GeO2", "formula": "GeO2", "defect": "Al on a site of Ge paired with N on a site of O", "symbol": "Al_Ge–N_O", "method": "Plane-wave PAW DFT, in a supercell of 126 sites with one k-point away from Γ, Gaussian smearing of 0.01 eV and no symmetry, at 0 K and without vibrations, dispersion or spin–orbit coupling. Each charge starts from its own lowest site, structure and spin, which a search of many sites, rebonded shapes and random moves had found in r²SCAN and HSE06, without strain and with an older build. HSE06 relaxed the atoms to 0.005 eV/Å without strain, and to 0.01 at each strain of the series. DD-r²SCAN and r²SCAN each moved the atoms again, without strain. Each method has its own lattice and elastic constants, and its cutoff's middle is 510 eV in HSE06, 570 eV in DD-r²SCAN and 570 eV in r²SCAN. DD-r²SCAN is a dielectric-dependent global hybrid on r²SCAN, whose 33.9% of exact exchange is the inverse of r²SCAN's optical permittivity. Each relaxed cell was searched for lower electronic states, with an open shell's net spin held. A strained one starts from the unstrained structure and magnetic order, so another form may come lower under strain. Dipoles come from the stress less the perfect supercell's, averaged over the defect's own symmetry. Charged formation energies have Kumagai and Oba's correction, with r²SCAN's static permittivity and its slope in the strain. Their dipoles take the band edge's own slope, in place of the program's estimated offset.", "known_error": "Against measurements, and as a share of their mean size, HSE06 missed the volumes of 12 dopants in Si, Ge, GaAs and diamond by 20% on average, the pressure shifts of 16 levels in Si, Ge, GaAs and InP by 19%, and the traceless dipoles of 6 defects in Si and diamond by 26%, with every clear sign right. Most of those levels' shifts are largely the band's own. No other host was checked, and so no oxide or nitride.", "definitions": "Strain and stress are positive in tension. The conventional cell's a lies along x and its b in the plane of x and y, and tensors are listed as xx, yy, zz, yz, xz and xy. The elastic dipole is minus the formation energy's slope in the strain, with the atoms' chemical potentials fixed. The relaxation volume is that energy's slope in the pressure, where 1 Å³ is 6.24 meV/GPa. It's the crystal's change of volume at a fixed number of sites. An atom's listed neighbours are only its nearest, and may leave out bonds that are over about a tenth longer. A charged defect's values depend on where its electrons go, and have the Fermi level tied to the valence band's top unless they name the conduction band. Where a strain splits either edge, dipoles and slopes take its mean, while the series takes the highest valence state and the lowest conduction one. Under biaxial strain the crystal is a film on the named plane with a free face, and under uniaxial stress a bar along the named direction with free sides, both by linear elasticity. Slopes are for the printed orientation under each equivalent plane or direction. The series takes at each sign the one that lowers the energy most, as if the defect could turn. Each charge is oriented and turned by itself, so the difference of two charges' printed slopes needn't be a level's. The values hold only for the printed form and its copies under the host's symmetry. Any form on an unlike site or along an unlike bond wasn't strained, though it can lie close in energy and have slopes of the other sign.", "notes": ["At the charge -1: In the search this pair lay above its separated parts at every Fermi level, so it isn't bound, and would last only while they can't move.", "By the search it can also take the charge -2 and +2, at which it wasn't strained.", "All the methods share a supercell and k-point that needn't have the host's symmetry. Where an unpaired electron has nearly equal orbitals to choose from, that can pick one or turn the dipole.", "In HSE06 even the far atoms around the charge +1 moved by a mean 0.10 Å, so its dipole probably depends on the supercell."], "host_crystal": {"space_group": "P3_121", "a_b_c_Å": {"HSE06": [5.066, 5.066, 5.698], "DD-r²SCAN": [4.996, 4.996, 5.633], "r²SCAN": [4.987, 4.987, 5.675]}, "volume_per_atom_Å3": {"HSE06": 14.07, "DD-r²SCAN": 13.53, "r²SCAN": 13.58}, "bulk_modulus_GPa": {"HSE06": 37, "DD-r²SCAN": 39, "r²SCAN": 40}, "elastic_constants_in_HSE06_GPa": {"C11": 62, "C12": 19, "C13": 22, "C14": -3, "C24": 3, "C33": 99, "C44": 37, "C56": -3, "C66": 22}, "band_gap_eV": {"HSE06": 5.51, "DD-r²SCAN": 7.84, "r²SCAN": 4.22}, "gap_under_pressure_meV_per_GPa": {"HSE06": 56.0, "DD-r²SCAN": 51.3, "r²SCAN": 41.7}, "dipole_to_add_per_unit_charge_for_the_conduction_band_in_HSE06_eV": [2.2, 2.2, 1.5, 0.0, 0.0, 0.0]}, "states": [{"charge": 1, "net_spin_μB": 1, "structure_in_HSE06": {"point_group_within_0.04_Å": "1", "in_words": "One N has 1 O at 1.32 Å and 1 Ge at 1.93 Å, and lies 0.58 Å from a site of O, which in the perfect crystal has 2 neighbours at a mean 1.74 Å. One Al lies between the sites, with 2 O at 1.68 to 1.70 Å, 1 O at 1.92 Å and 1 N at 1.96 Å. One O lies between the sites, with 1 N at 1.32 Å and 1 Ge at 1.89 Å. A site of Ge, which in the perfect crystal has 4 neighbours at a mean 1.74 Å, is empty, with 1 N at 1.23 Å and 2 O at 1.96 to 2.09 Å from its middle. A site of O, which in the perfect crystal has 2 neighbours at a mean 1.74 Å, is empty, with 1 Ge at 1.78 Å from its middle. The host's other largest moves are O by 0.49 Å, O by 0.44 Å, O by 0.41 Å and Ge by 0.39 Å. The largest moments, in μB, are 0.59 on N and 0.30 on O.", "nearest_atoms_Å": ["N 0.95 0.08 -0.50", "Al -0.56 1.21 -1.04", "O 0.47 -0.53 0.57", "O -0.97 2.04 0.35", "O -1.29 -0.14 -1.78", "Ge 0.99 -2.08 1.51", "O -0.88 2.52 -2.40", "Ge 2.21 -0.45 -1.86", "O -0.25 -3.17 2.09", "O 2.05 0.93 -2.95"]}, "Bader_charges_and_volumes_in_HSE06": "N -0.59 e and 14.2 Å³; Al +2.56 e and 3.9 Å³; O -0.70 e and 14.7 Å³; the perfect host's Ge +2.60 e and 7.5 Å³; the perfect host's O -1.30 e and 17.3 Å³", "elastic_dipole_eV": {"HSE06": [2.3, -2.1, -7.0, 10.2, 4.3, -3.3], "DD-r²SCAN": [2.1, -1.6, -6.7, 10.1, 4.7, -3.2], "r²SCAN": [2.5, -0.9, -5.7, 8.9, 4.2, -2.9]}, "relaxation_volume_Å3": {"HSE06": -5.5, "DD-r²SCAN": -4.1, "r²SCAN": -1.1}, "relaxation_volume_with_the_Fermi_level_at_the_conduction_band_Å3": {"HSE06": 3.5, "DD-r²SCAN": 4.1, "r²SCAN": 5.6}, "slopes_of_the_formation_energy": {"meV_per_%_of_biaxial_strain": {"(0 0 1)": {"HSE06": -34, "DD-r²SCAN": -33, "r²SCAN": -43}}, "meV_per_%_of_strain_under_uniaxial_stress": {"[1 0 0]": {"HSE06": -51, "DD-r²SCAN": -46, "r²SCAN": -38}, "[1 1 0]": {"HSE06": 38, "DD-r²SCAN": 36, "r²SCAN": 30}, "[0 1 0]": {"HSE06": -25, "DD-r²SCAN": -26, "r²SCAN": -35}}}}, {"charge": 0, "net_spin_μB": 2, "structure_in_HSE06": {"point_group_within_0.04_Å": "1", "in_words": "One N has 1 Ge at 1.89 Å and 1 Al at 1.98 Å, and lies 0.27 Å from a site of O, which in the perfect crystal has 2 neighbours at a mean 1.74 Å. One Al has 3 O at 1.70 to 1.72 Å and 1 N at 1.98 Å, and lies 0.38 Å from a site of Ge, which in the perfect crystal has 4 neighbours at a mean 1.74 Å. The largest moments, in μB, are 1.68 on N.", "nearest_atoms_Å": ["N -0.60 -0.30 -0.73", "Al 0.65 0.26 0.70", "O 2.14 0.42 -0.11", "O -0.17 1.72 1.09", "O 0.38 -0.97 1.85", "Ge -2.31 -0.21 -1.51"]}, "Bader_charges_and_volumes_in_HSE06": "N -0.69 e and 18.7 Å³; Al +2.57 e and 3.6 Å³", "elastic_dipole_eV": {"HSE06": [3.8, 1.1, 2.1, 0.3, -0.1, -1.4], "DD-r²SCAN": [3.7, 0.9, 2.0, 0.4, -0.1, -1.5], "r²SCAN": [3.4, 0.9, 1.5, 0.2, -0.2, -1.4]}, "relaxation_volume_Å3": {"HSE06": 10.2, "DD-r²SCAN": 9.4, "r²SCAN": 8.2}, "slopes_of_the_formation_energy": {"meV_per_%_of_biaxial_strain": {"(0 0 1)": {"HSE06": -40, "DD-r²SCAN": -38, "r²SCAN": -36}}, "meV_per_%_of_strain_under_uniaxial_stress": {"[1 0 0]": {"HSE06": -32, "DD-r²SCAN": -32, "r²SCAN": -29}, "[1 1 0]": {"HSE06": 9, "DD-r²SCAN": 12, "r²SCAN": 12}, "[0 1 0]": {"HSE06": -22, "DD-r²SCAN": -21, "r²SCAN": -20}}}}, {"charge": -1, "net_spin_μB": 1, "structure_in_HSE06": {"point_group_within_0.04_Å": "1", "in_words": "One N has 1 Ge at 1.79 Å and 1 Al at 1.86 Å, and lies 0.16 Å from a site of O, which in the perfect crystal has 2 neighbours at a mean 1.74 Å. One Al has 3 O at 1.74 to 1.75 Å and 1 N at 1.86 Å, and lies on a site of Ge, which in the perfect crystal has 4 neighbours at a mean 1.74 Å. The largest moments, in μB, are 0.81 on N.", "nearest_atoms_Å": ["N -0.42 -0.42 -0.74", "Al 0.46 0.37 0.71", "O 2.09 0.60 0.13", "O -0.20 1.90 1.24", "O 0.31 -0.75 2.04", "Ge -2.11 -0.11 -1.23"]}, "Bader_charges_and_volumes_in_HSE06": "N -1.28 e and 20.2 Å³; Al +2.56 e and 3.6 Å³", "elastic_dipole_eV": {"HSE06": [2.9, 0.8, 0.1, -0.2, 0.5, -0.4], "DD-r²SCAN": [2.9, 0.5, -0.4, -0.2, 0.7, -0.4], "r²SCAN": [2.8, 0.4, -0.6, -0.1, 0.5, -0.4]}, "relaxation_volume_Å3": {"HSE06": 6.5, "DD-r²SCAN": 5.5, "r²SCAN": 4.8}, "relaxation_volume_with_the_Fermi_level_at_the_conduction_band_Å3": {"HSE06": -2.5, "DD-r²SCAN": -2.7, "r²SCAN": -1.9}, "slopes_of_the_formation_energy": {"meV_per_%_of_biaxial_strain": {"(0 0 1)": {"HSE06": -37, "DD-r²SCAN": -35, "r²SCAN": -34}}, "meV_per_%_of_strain_under_uniaxial_stress": {"[1 0 0]": {"HSE06": -27, "DD-r²SCAN": -28, "r²SCAN": -27}, "[1 1 0]": {"HSE06": -3, "DD-r²SCAN": -1, "r²SCAN": 1}, "[0 1 0]": {"HSE06": -11, "DD-r²SCAN": -9, "r²SCAN": -8}}}}], "levels": [{"transition": "(+1/0)", "notes": ["These charges' lowest forms are different centres, on unlike sites, along unlike axes or with their parts exchanged. So this level and its shifts hold only if the defect can move from one to the other."], "above_the_valence_band_eV": {"HSE06": 2.16, "DD-r²SCAN": 3.05, "r²SCAN": 1.2}, "growth_of_its_distance_from_the_valence_band_meV_per_GPa": {"HSE06": 98, "DD-r²SCAN": 84, "r²SCAN": 58}, "growth_of_its_distance_from_the_conduction_band_meV_per_GPa": {"HSE06": -42, "DD-r²SCAN": -33, "r²SCAN": -16}}, {"transition": "(0/-1)", "above_the_valence_band_eV": {"HSE06": 3.0, "DD-r²SCAN": 4.32, "r²SCAN": 2.06}, "growth_of_its_distance_from_the_valence_band_meV_per_GPa": {"HSE06": -23, "DD-r²SCAN": -24, "r²SCAN": -21}, "growth_of_its_distance_from_the_conduction_band_meV_per_GPa": {"HSE06": 79, "DD-r²SCAN": 76, "r²SCAN": 63}}], "agreement_of_the_methods": "Each of the defect's volumes and slopes has 3 methods. Of the 20 that aren't close to zero, they agree on every sign, and their range is a median 24% of the largest size. They agree on the order of the charges' volumes.", "series_in_HSE06": {"hydrostatic_pressure": {"volume_change_%": [-1.5, 0.0, 1.5], "pressure_GPa": [0.57, 0.0, -0.55], "band_gap_eV": [5.543, 5.513, 5.48], "charge_+1": {"change_in_formation_energy_meV": [-17, 0, 19], "the_same_at_the_conduction_band_meV": [13, 0, -14], "mean_distance_from_N_to_its_1_nearest_O_Å": [1.319, 1.32, 1.321], "mean_distance_from_Al_to_its_2_nearest_O_Å": [1.692, 1.693, 1.692]}, "charge_0": {"change_in_formation_energy_meV": [35, 0, -37], "mean_distance_from_N_to_its_1_nearest_Ge_Å": [1.882, 1.885, 1.887], "mean_distance_from_Al_to_its_3_nearest_O_Å": [1.71, 1.71, 1.711]}, "charge_-1": {"change_in_formation_energy_meV": [22, 0, -25], "mean_distance_from_N_to_its_1_nearest_Ge_Å": [1.785, 1.786, 1.786], "mean_distance_from_Al_to_its_3_nearest_O_Å": [1.743, 1.745, 1.746]}, "(+1/0)_between_different_centres_above_the_valence_band_eV": [2.214, 2.161, 2.105], "(0/-1)_above_the_valence_band_eV": [2.984, 2.997, 3.009]}, "biaxial_strain_on_(0 0 1)": {"strain_%": [-2.0, -1.0, 0.0, 1.0, 2.0], "stress_GPa": [-1.51, -0.73, 0.0, 0.7, 1.36], "volume_change_per_unit_strain": 1.55, "band_gap_eV": [5.557, 5.546, 5.513, 5.474, 5.432], "rise_of_the_valence_top_beyond_its_mean_slope_meV": [26, 3, 0, 0, 0], "charge_+1": {"change_in_formation_energy_meV": [95, 38, 0, -35, -69], "the_same_at_the_conduction_band_meV": [139, 71, 0, -74, -150], "mean_distance_from_N_to_its_1_nearest_O_Å": [1.319, 1.32, 1.32, 1.321, 1.321], "mean_distance_from_Al_to_its_2_nearest_O_Å": [1.694, 1.693, 1.693, 1.692, 1.691]}, "charge_0": {"change_in_formation_energy_meV": [75, 39, 0, -42, -86], "mean_distance_from_N_to_its_1_nearest_Ge_Å": [1.881, 1.883, 1.885, 1.887, 1.888], "mean_distance_from_Al_to_its_3_nearest_O_Å": [1.71, 1.71, 1.71, 1.711, 1.711]}, "charge_-1": {"change_in_formation_energy_meV": [45, 34, 0, -39, -79], "mean_distance_from_N_to_its_1_nearest_Ge_Å": [1.786, 1.786, 1.786, 1.786, 1.786], "mean_distance_from_Al_to_its_3_nearest_O_Å": [1.743, 1.744, 1.745, 1.745, 1.746]}, "(+1/0)_between_different_centres_above_the_valence_band_eV": [2.141, 2.163, 2.161, 2.155, 2.145], "(0/-1)_above_the_valence_band_eV": [2.967, 2.992, 2.997, 3.0, 3.003]}, "uniaxial_stress_along_[1 0 0]_unless_another_is_named": {"strain_%": [-1.0, 0.0, 1.0], "stress_GPa": [-0.52, 0.0, 0.54], "volume_change_per_unit_strain": 0.58, "band_gap_eV": [5.525, 5.513, 5.498], "charge_+1": {"direction": ["[1 1 0]", null, "[1 0 0]"], "change_in_formation_energy_meV": [-35, 0, -53], "the_same_at_the_conduction_band_meV": [-23, 0, -68], "mean_distance_from_N_to_its_1_nearest_O_Å": [1.32, 1.32, 1.321], "mean_distance_from_Al_to_its_2_nearest_O_Å": [1.693, 1.693, 1.692]}, "charge_0": {"direction": ["[1 1 0]", null, "[1 0 0]"], "change_in_formation_energy_meV": [-9, 0, -33], "mean_distance_from_N_to_its_1_nearest_Ge_Å": [1.884, 1.885, 1.886], "mean_distance_from_Al_to_its_3_nearest_O_Å": [1.711, 1.71, 1.711]}, "charge_-1": {"direction": ["[1 1 0]", null, "[1 0 0]"], "change_in_formation_energy_meV": [2, 0, -28], "mean_distance_from_N_to_its_1_nearest_Ge_Å": [1.785, 1.786, 1.786], "mean_distance_from_Al_to_its_3_nearest_O_Å": [1.745, 1.745, 1.745]}, "(+1/0)_between_different_centres_above_the_valence_band_eV": [2.187, 2.161, 2.181], "(0/-1)_above_the_valence_band_eV": [3.009, 2.997, 3.003]}}, "run_times": ["HSE06 relaxation and search for lower states of the perfect supercell, in the DFT code (126 atoms): 28 s on one H200.", "HSE06 relaxation and search for lower states, in the DFT code, 3 runs (126 atoms): 29 to 32 s each on one H100.", "HSE06 relaxations and searches for lower states under strain of the perfect supercell, in the DFT code, 4 runs (126 atoms): 38 to 70 s each on one H200.", "HSE06 relaxations and searches for lower states under strain, in the DFT code, 3 runs (126 atoms): 148 to 188 s each on one H100.", "DD-r²SCAN relaxation and search for lower states of the perfect supercell, in the DFT code (126 atoms): 34 s on one H200.", "DD-r²SCAN relaxation and search for lower states, in the DFT code, 3 runs (126 atoms): 37 to 53 s each on one H100.", "r²SCAN relaxation and search for lower states of the perfect supercell, in the DFT code (126 atoms): 163 s on 8 vCPUs (AMD EPYC).", "r²SCAN relaxation and search for lower states, in the DFT code, 3 runs (126 atoms): 232 to 346 s each on 8 vCPUs (AMD EPYC 9755)."]}